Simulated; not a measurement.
{"formula": "Tl6PoO12", "space_group": "R-3", "property": "band gap", "method": {"name": "HSE06, without phonons or spin–orbit coupling, but for the values that name the coupling", "program": "dft", "known_error": "In our tests on 27 semiconductors to which it gave under 1 eV, HSE06 missed the measured gap by 0.2 eV on average."}, "notes": ["The change that spin–orbit coupling makes to the gap is from HSE06 made self-consistent with it.", "The remaining notes are on the crystal's structure and ground state.", "Nearly all the compounds of Po from which the hull is built are copies of like elements' compounds, so a missing competing phase is likelier than usual."], "caution": "The crystal's structure or ground state is in some doubt; see the notes after the results.", "values": {"band_gap_eV": 0.34, "gap_type": "direct", "valence_top_at": "Γ", "conduction_bottom_at": "Γ", "least_direct_gap_eV": 0.34, "band_gap_with_spin_orbit_eV": 0.35, "least_direct_gap_with_spin_orbit_eV": 0.35}, "structure": {"cell": {"a": 9.834, "c": 9.528}, "sites": [["Tl", "18f", 0.0403, 0.2549, 0.6476], ["Po", "3a", 0, 0, 0], ["O", "18f", 0.0218, 0.222, 0.3972], ["O", "18f", 0.0343, 0.1906, 0.8845]], "relaxed_in": "r²SCAN", "starting_structure": "a guess, made by putting other elements into another crystal's structure, with its cell estimated from like compounds, by learned potentials and a fit to DFT's volumes"}, "ground_state": {"method": "r²SCAN", "program": "dft", "energy_above_hull_meV_per_atom": 13, "band_gap_eV": 0.0, "band_gap_with_spin_orbit_eV": 0.0, "magnetic_order": "none"}, "notes_on_the_results": {"notes": ["The remaining notes are on the crystal's structure and ground state.", "The ground state's bands, in r²SCAN, touch or overlap only slightly, and that functional can close a real gap."]}, "run_times": {"this_property": ["HSE06 single point with band energies, 9 runs (19 atoms): from 34 s (3×3×3 k-mesh, bands at 3 k-points) to 2.1 min (4×4×4 k-mesh, bands at 3 k-points) on 16 vCPUs (Intel Xeon), summing to 11 min.", "HSE06+SOC single point with band energies, 3 runs (19 atoms, 54 k-points): from 9.0 min (bands at 2 k-points) to 11 min (bands at 3 k-points) on 32 vCPUs (Intel Xeon), summing to 31 min.", "Together these used 19 vCPU-hours."]}}